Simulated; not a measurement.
{"property": "segregation of a dopant, solute or vacancy to a planar fault", "host": "W", "host_structure": "bcc", "fault": "coherent twin boundary on (1 1 2)", "guest": "Sc on a site of W", "series": ["Guests on sites of W at the coherent twin boundary on (1 1 2) in bcc W"], "definition": "A segregation energy is that of the cell with the guest at a site, less that with it at the reference, 9.1 Å from the fault's middle. A negative one means that the fault binds the guest. The crystal is mirrored across the boundary.", "method": "r²SCAN, with plane waves and PAW, in a fixed periodic cell of 168 sites, in which the faults lie 18 Å apart and the guest 9.0 Å from its images. The learned potential PET-MAD, which knows no charge, relaxed 15 starts, with the guest or its neighbours pushed off each site. r²SCAN relaxed every atom, from each ideal site, keeping each start's symmetry, with each grain's centre held sideways, and also the joint centre of the two twin planes. The plane waves faded out smoothly about a cutoff of 330 eV, with Gaussian smearing of 0.2 eV, and energies are taken to zero width. It was relaxed on 4×4×1 k-points, and its energy is on 7×7×2. The DFT code's search for lower electronic states ran on each final structure, on the coarser mesh, and included magnetic ones. PBEsol and RPBE repeated the main sites as single points on r²SCAN's structures, at 330 and 330 eV. The structures were scaled by 0.995 for PBEsol and 1.009 for RPBE, which brings the pure host to that functional's own volume. There is no spin–orbit coupling, and no vibration or temperature. Neighbours are listed out to 3.35 Å, or to 1.22 times the nearest one's distance if that is more.", "known_errors": "These segregation energies haven't been checked against measurements. Wider or longer cells, or denser k-meshes, moved the energies of ten substitutional solutes in nonmagnetic elemental metals by 0.005 eV (5%) on average, and at most by 0.02. Larger cells weren't tried in compounds. A search with three times the starts and no symmetry changed one of 13 cases drawn at random, none of them an interstitial, by over 0.01 eV. That was Ni in TiN, by 0.06, which can leave its site in several directions. A metal's expansion is an estimate, corrected by the finer mesh's stress and a guessed stiffness, and can differ by 0.05 Å from its relaxed structure's.", "segregation_energy_on_the_site_nearest_the_fault's_middle_eV": {"r2SCAN": -0.04, "PBEsol": 0.031, "RPBE": -0.009}, "agreement": "The methods disagree on the sign. They span 0.071, or 266% of their mean size.", "sites": [{"height_ang": 0.0, "segregation_energy_eV": {"r2SCAN": -0.04, "PBEsol": 0.031, "RPBE": -0.009}, "r2SCAN": {"without_the_guest": {"neighbours_ang": "2 W at 2.744, 6 W at 2.787, 4 W at 3.190, 2 W at 3.215", "bader_charge_e": 0.02}, "neighbours_ang": "1 W at 2.794, 2 W at 2.812, 5 W at 2.834, 4 W at 3.173, 2 W at 3.230", "move_off_the_site_ang": 0.02, "bader_charge_e": 1.43, "segregation_on_the_coarser_mesh_eV": -0.042}}, {"height_ang": -1.37, "segregation_energy_eV": {"r2SCAN": -0.019, "PBEsol": 0.06, "RPBE": 0.024}, "r2SCAN": {"without_the_guest": {"neighbours_ang": "1 W at 2.721, 2 W at 2.729, 3 W at 2.743, 2 W at 2.788, 1 W at 3.154, 2 W at 3.161, 2 W at 3.190", "bader_charge_e": -0.02}, "neighbours_ang": "1 W at 2.748, 3 W at 2.774, 1 W at 2.818, 1 W at 2.851, 2 W at 2.861, 3 W at 3.138, 2 W at 3.200", "move_off_the_site_ang": 0.09, "bader_charge_e": 1.4, "segregation_on_the_coarser_mesh_eV": -0.025}}, {"height_ang": -2.63, "segregation_energy_eV": {"r2SCAN": 0.138}, "r2SCAN": {"without_the_guest": {"neighbours_ang": "2 W at 2.729, 3 W at 2.743, 2 W at 2.752, 1 W at 2.785, 4 W at 3.163, 1 W at 3.172, 1 W at 3.215", "bader_charge_e": 0.0}, "neighbours_ang": "2 W at 2.776, 1 W at 2.782, 2 W at 2.791, 2 W at 2.802, 1 W at 2.829, 4 W at 3.157, 1 W at 3.182, 1 W at 3.206", "move_off_the_site_ang": 0.02, "bader_charge_e": 1.4, "segregation_on_the_coarser_mesh_eV": 0.125}}, {"height_ang": -7.81, "segregation_energy_eV": {"r2SCAN": 0.025}, "r2SCAN": {"without_the_guest": {"neighbours_ang": "7 W at 2.745, 1 W at 2.749, 6 W at 3.170", "bader_charge_e": 0.0}, "neighbours_ang": "4 W at 2.787, 4 W at 2.791, 6 W at 3.166", "move_off_the_site_ang": 0.0, "bader_charge_e": 1.4, "segregation_on_the_coarser_mesh_eV": 0.027}}, {"height_ang": -9.11, "role": "the reference", "stands_at_eV": 0.0, "r2SCAN": {"without_the_guest": {"neighbours_ang": "8 W at 2.745, 6 W at 3.169", "bader_charge_e": 0.0}, "neighbours_ang": "2 W at 2.785, 6 W at 2.790, 6 W at 3.166", "move_off_the_site_ang": 0.0, "bader_charge_e": 1.4}}], "relaxation_volume_at_the_reference_from_the_cell's_pressure_r2SCAN_ang3": 2.5, "clean_fault_r2SCAN": {"energy_mJ_per_m2": 827, "expansion_along_the_normal_ang": 0.09, "volume_for_each_site_ang3": 16.0}, "perfect_crystal_r2SCAN": {"space_group": "Im-3m (229)", "unstrained_cell_to_which_the_indices_refer": {"a_ang": 3.169, "b_ang": 3.169, "c_ang": 3.169, "alpha": 90.0, "beta": 90.0, "gamma": 90.0}, "bulk_modulus_at_fixed_shape_and_sites_GPa": 319}, "structures_r2SCAN": {"about": "The atoms are those nearest the guest, in Å from it, with z along the fault's normal.", "cell_ang": [[0.0, -8.963, 0.0], [8.233, 4.482, 0.0], [0.0, 0.0, 36.425]], "at_a_height_of_0.0_ang": ["Sc 0.000 0.000 0.000", "W -2.794 0.000 0.000", "W -0.885 0.000 -2.669", "W -0.885 0.000 2.669", "W 2.833 0.000 0.000", "W 0.972 -2.273 -1.387", "W 0.972 -2.273 1.387", "W 0.972 2.273 -1.387", "W 0.972 2.273 1.387", "W -1.789 2.235 -1.370", "W -1.789 2.235 1.370", "W -1.789 -2.235 -1.370", "W -1.789 -2.235 1.370", "W 1.860 0.000 -2.641", "W 1.860 0.000 2.641", "W 0.020 4.482 0.000", "W -3.632 0.000 -2.645", "W -3.632 0.000 2.645", "W 3.704 -2.236 -1.377", "W 3.704 -2.236 1.377", "W 3.704 2.236 -1.377", "W 3.704 2.236 1.377", "W 0.049 -2.247 -3.947", "W 0.049 -2.247 3.947", "W 0.049 2.247 -3.947", "W 0.049 2.247 3.947"], "at_the_reference": ["Sc 0.000 0.000 0.000", "W 2.785 0.000 -0.003", "W -2.785 0.000 0.003", "W -0.928 2.279 1.316", "W 0.928 2.279 -1.316", "W -0.928 -2.279 1.316", "W 0.928 -2.279 -1.316", "W -0.930 0.000 -2.631", "W 0.930 0.000 2.631", "W -1.819 0.000 2.590", "W 1.819 0.000 -2.590", "W -1.831 2.235 -1.295", "W 1.831 2.235 1.295", "W -1.831 -2.235 -1.295", "W 1.831 -2.235 1.295", "W -3.656 -2.241 1.304", "W 3.656 2.241 -1.304", "W 0.000 -4.482 0.000", "W -3.656 2.241 1.304", "W 3.656 -2.241 -1.304", "W 0.006 2.247 3.896", "W -0.006 2.247 -3.896", "W 3.672 0.000 2.596", "W 0.006 -2.247 3.896", "W -0.006 -2.247 -3.896", "W -3.672 0.000 -2.596"]}, "run_times": ["r²SCAN relaxation of the perfect crystal, in the DFT code (1 atoms): 11 s on 8 vCPUs (AMD EPYC).", "a search of a boundary's structures on the learned potential PET-MAD (28 atoms): 39 s on 16 vCPUs (Intel Xeon).", "r²SCAN relaxation of a fault, with single points of it and of the perfect crystal, in the DFT code (28 atoms): 978 s on 16 vCPUs (AMD EPYC).", "a search of a guest's sites and forms on the learned potential PET-MAD (168 atoms): 38 s on 16 vCPUs (AMD EPYC).", "r²SCAN runs of the wide cell without a guest, in the DFT code, 2 runs (168 atoms): 125 to 742 s each on 16 vCPUs (AMD EPYC).", "r²SCAN relaxation and single point of a guest at one site, in the DFT code, 5 runs (168 atoms): 1,246 to 1,793 s each on 32 vCPUs (AMD EPYC, Intel Xeon).", "PBEsol search for the perfect crystal's volume, in the DFT code (1 atoms): 5 s on 8 vCPUs (AMD EPYC).", "PBEsol single points on r²SCAN's structures, in the DFT code, 3 runs (168 atoms): 1,178 to 1,542 s each on 16 vCPUs (AMD EPYC).", "RPBE search for the perfect crystal's volume, in the DFT code (1 atoms): 5 s on 8 vCPUs (AMD EPYC).", "RPBE single points on r²SCAN's structures, in the DFT code, 3 runs (168 atoms): 1,222 to 1,597 s each on 16 vCPUs (AMD EPYC)."]}